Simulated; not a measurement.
{"material": "R-3m Y₂C(0001) on F-43m YPtSb(110)", "family": "metals on semiconductors and insulators", "design": {"substrate": "YPtSb", "film": "Y2C", "fit": 1}, "method": "One abrupt interface between two stoichiometric slabs in vacuum, at 0 K, with the film strained to the substrate. Indices are on the axes of each space group's standard setting. Each crystal was relaxed beforehand in r²SCAN+rVV10 in VASP. The learned potential PET-MAD ranked its faces and endings, and with D3 chose the arrangement, and but for magnetic metals and some other magnets set the film's thinning and inner displacements and each slab's far face, which DFT holds as they are. r²SCAN+rVV10 in our DFT code (PAW, 480 eV, dipole correction) relaxed up to 6 Å on each side of the interface, and the same atoms of each slab alone, for up to three pairs of endings. The values are those of the pair with the highest work of separation less the cost of its two cuts, which is the potential's less what the bare slabs gain in DFT. Band edges are those of the unstrained bulk crystals in HSE06, plus any spin–orbit shift from r²SCAN in VASP, lined up by the atoms' potentials in each slab's middle, and followed to the interface along any field there.", "check_against_measurements": {"summary": "The barriers were compared with published measurements on 249 pairs, whatever face was measured and with a pair's two barriers related by its measured gap, and were 0.45 eV off for electrons and 0.53 for holes (root mean square), with the largest misses on wide gaps. Their differences between two substrates under one metal beat predicting none, though for electrons only narrowly without the gaps of over 5 eV, but those between two metals on one substrate didn't: they were 0.44 eV off against 0.38, though 70% of those measured at 0.2 eV or more had the right sign. The works were compared with those of 62 pairs, mostly from liquid drops on ceramics or glass and then raised by 28% (the median by which the solid metals' calculated surface energies exceed their liquids' measured surface tensions), and were 0.76 J/m² too high on average, most of all on nitrides, SiC and diamond, and their differences were worse than predicting none (1.04 against 0.54 J/m²). The dipole is unchecked. Where two metals' barriers were calculated to differ by 0.65 eV or more, the measured difference was typically a third of that, so a ranking of metals is the calculation's, and may not hold in real contacts. The 25 electron barriers that were calculated at 0.6 eV or less, with 1.5 eV or more for holes, were 0.5 eV too low on average. About a fifth of the library was added after this comparison: most of its magnets, ordered alloys and semimetals, every crystal of over 24 atoms, and those with Pr, Nd or a noble gas. Eleven electron barriers with those metals, seven of them Cr's, were then 0.77 eV off, or 0.43 without Cr on BN, which was 2.2 eV too low. Three more were stopped unfinished.", "properties": {"electron barrier": {"bar": "missed, with an error in a change of substrate of 0.63 eV, against a bar of 0.40 and 1.31 for predicting no change", "least_change_taken_as_resolved": "0.65 eV"}, "hole barrier": {"bar": "missed, with an error in a change of substrate of 0.80 eV, against a bar of 0.40 and 1.71 for predicting no change", "least_change_taken_as_resolved": "0.8 eV"}}, "failed": {"a barrier's change between two metals on one substrate": "an error of 0.44 eV, against a bar of 0.40 and 0.38 for predicting no change", "work of separation": "an error in a change of 1.04 J/m², against a bar of 0.45 and 0.54 for predicting no change"}}, "known_limit": "Against measurements of liquid metals on crystals with a gap, this method's works of separation did worse than predicting no change. They are those of ideal, clean faces, and can be many times the measured ones, above all on diamond, SiC and nitrides. Our DFT code often warns that a k-mesh, which is shifted off Γ, lacks the crystal's symmetry. For 107 bulk crystals with that warning, the HSE06 gaps were within 0.1 eV of VASP's. Its effect on the slabs is untested.", "warnings": ["Nothing tests how far the two crystals would react in time, or whether this interface could be grown. Other faces, endings or oxygen contents can give very different values."], "caution": "Some of these results are doubtful; see the notes after them.", "substrate": {"formula": "YPtSb", "space_group": "F-43m", "lattice_lengths_A": [6.566, 6.566, 6.566], "face": "(110)", "cells_in_the_ending": 1, "outer_planes_before_relaxing": "YPtSb, YPtSb at 2.3 Å", "on_the_relaxed_bare_face": "each element's outermost atom lies at a depth of 0.0 Å for Sb, 0.1 Å for Y and 0.3 Å for Pt", "hse06_gap_eV": 0.64, "r2scan_rvv10_gap_without_spin_orbit_coupling_eV": 0.53, "spin_orbit_coupling_included": true, "bare_ionisation_energy_eV": 3.64, "bare_electron_affinity_eV": 3.0}, "film": {"formula": "Y2C", "space_group": "R-3m", "lattice_lengths_A": [3.61, 3.61, 18.305], "face": "(0001)", "cells_in_the_ending": 1, "outer_planes_before_relaxing": "Y, C at 1.3 Å, Y at 2.7 Å", "on_the_relaxed_bare_face": "each element's outermost atom lies at a depth of 0.0 Å for Y and 1.2 Å for C", "note": "The lattice lengths are the unstrained crystal's, and the bare levels the strained film's.", "bare_work_function_eV": 3.92}, "fit": "8 cells of Y₂C(0001) on 3 of YPtSb(110), with [10-10] along [001], in 91.4 Å² and 138 atoms; the film is strained by +5.0% and −3.5% in the plane and −0.2% along its normal", "values": {"electron_barrier_eV": 0.7, "hole_barrier_eV": -0.05, "work_of_separation_J_per_m2": 2.25, "shortest_distance_across_A": 2.78, "interface_dipole_eV": 0.23}, "standard_errors": {"electron_barrier_eV": 0.05, "hole_barrier_eV": 0.05, "interface_dipole_eV": 0.05}, "definitions": {"electron_barrier_eV": "The substrate's conduction edge less the Fermi level.", "hole_barrier_eV": "The Fermi level less the substrate's valence edge.", "work_of_separation_J_per_m2": "The energy to part the interface into two relaxed slabs, with the film still strained.", "shortest_distance_across_A": "The shortest distance between an atom of the substrate and one of the film.", "interface_dipole_eV": "How far joining raises the film's levels against the substrate's, from where a common vacuum level puts them.", "standard_errors": "Rough allowances for tied endings, a field in a slab, charge in r²SCAN's bands or a semimetal's gap on the k-mesh. They aren't statistical, and leave out the method's own error."}, "search": ["the learned potential PET-MAD, with D3's dispersion, relaxed 32 placings, and has a work of separation of 2.22 J/m² for this one", "YPtSb ends, before relaxing and in one cell of its face, in YPtSb, YPtSb at 2.3 Å", "Y₂C ends, before relaxing and in one cell of its face, in Y, C at 1.3 Å, Y at 2.7 Å"], "other_endings": [], "bonding": "shortest distance across 2.78 Å (Y–Pt, the film's atom first); contacts within 1.17 times their covalent radii and 0.7 Å of both atoms' shortest: Y–Pt 5.5 per nm² at 2.78–3.22 Å, Y–Sb 7.7 per nm² at 3.13–3.52 Å, Y–Y 6.6 per nm² at 3.46–4.21 Å", "structure": {"cell_A": [[0.0, 6.566, 0.0], [-13.928, 0.0, 0.0], [0.0, 0.0, 46.08]], "symbols": "Y Pt Sb Y Pt Sb Y Pt Sb Y Pt Sb Y Pt Sb Y Pt Sb Y Pt Sb Y Pt Sb Y Pt Sb Y Pt Sb Y Pt Sb Y Pt Sb Y Pt Sb Y Pt Sb Y Pt Sb Y Pt Sb Y Pt Sb Y Pt Sb Y Pt Sb Y Pt Sb Y Pt Sb Y Pt Sb Y Pt Sb Y Pt Sb Y Pt Sb Y Pt Sb Y Pt Sb Y Pt Sb Y Pt Sb Y Pt Sb Y C Y Y C Y Y C Y Y C Y Y C Y Y C Y Y C Y Y C Y Y C Y Y C Y Y C Y Y C Y Y C Y Y C Y Y C Y Y C Y", "substrate_atoms": 90, "positions_from_the_learned_potential_A": [[-6.96, 3.27, 6.86], [-9.28, 4.96, 7.06], [-6.96, 6.56, 6.76], [-9.28, 0.02, 9.19], [-6.97, 1.68, 9.17], [-9.29, 3.27, 9.19], [-6.96, 3.28, 11.5], [-9.28, 4.92, 11.5], [-6.96, 0.0, 11.5], [-9.28, 6.57, 13.82], [-6.96, 1.64, 13.82], [-9.28, 3.28, 13.82], [-6.96, 3.28, 16.15], [-9.28, 4.92, 16.15], [-6.96, 0.0, 16.15], [-9.28, 0.0, 18.47], [-6.96, 1.64, 18.47], [-9.28, 3.28, 18.47], [-6.96, 3.28, 20.79], [-9.28, 4.92, 20.79], [-6.96, 6.57, 20.79], [-9.28, 0.0, 23.11], [-6.96, 1.64, 23.11], [-9.28, 3.28, 23.11], [-6.95, 3.22, 25.53], [-9.29, 4.86, 25.36], [-6.97, 6.54, 25.33], [-9.29, 0.21, 27.43], [-7.1, 1.72, 28.12], [-9.29, 3.64, 27.85], [-2.32, 3.27, 6.86], [-4.64, 4.96, 7.06], [-2.32, 6.56, 6.76], [-4.64, 0.02, 9.19], [-2.32, 1.68, 9.17], [-4.64, 3.27, 9.19], [-2.32, 3.28, 11.5], [-4.64, 4.92, 11.5], [-2.32, 0.0, 11.5], [-4.64, 6.57, 13.82], [-2.32, 1.64, 13.82], [-4.64, 3.28, 13.82], [-2.32, 3.28, 16.15], [-4.64, 4.92, 16.15], [-2.32, 0.0, 16.15], [-4.64, 0.0, 18.47], [-2.32, 1.64, 18.47], [-4.64, 3.28, 18.47], [-2.32, 3.28, 20.79], [-4.64, 4.92, 20.79], [-2.32, 6.57, 20.79], [-4.64, 0.0, 23.11], [-2.32, 1.64, 23.11], [-4.64, 3.28, 23.11], [-2.32, 3.27, 25.49], [-4.65, 4.91, 25.42], [-2.32, 0.01, 25.41], [-4.73, 0.23, 27.53], [-2.31, 1.66, 27.84], [-4.63, 3.5, 27.93], [-11.6, 3.27, 6.86], [-13.93, 4.96, 7.06], [-11.61, 6.56, 6.76], [-13.93, 0.02, 9.19], [-11.61, 1.68, 9.17], [-0.0, 3.27, 9.19], [-11.61, 3.28, 11.5], [0.0, 4.92, 11.5], [-11.61, 0.0, 11.5], [0.0, 6.57, 13.82], [-11.61, 1.64, 13.82], [0.0, 3.28, 13.82], [-11.61, 3.28, 16.15], [0.0, 4.92, 16.15], [-11.61, 0.0, 16.15], [0.0, 0.0, 18.47], [-11.61, 1.64, 18.47], [0.0, 3.28, 18.47], [-11.61, 3.28, 20.79], [0.0, 4.92, 20.79], [-11.61, 6.57, 20.79], [0.0, 0.0, 23.11], [-11.61, 1.64, 23.11], [0.0, 3.28, 23.11], [-11.62, 3.21, 25.53], [-13.92, 4.9, 25.41], [-11.6, 6.54, 25.32], [-13.83, 0.22, 27.52], [-11.48, 1.71, 28.14], [-13.93, 3.51, 27.91], [-2.39, 1.78, 39.32], [-4.13, 0.7, 38.03], [-2.39, 6.18, 36.65], [-4.16, 0.79, 33.31], [-2.4, 6.26, 32.03], [-2.4, 1.87, 30.66], [-5.87, 1.78, 39.32], [-7.61, 0.7, 38.03], [-5.87, 6.18, 36.65], [-7.66, 0.8, 33.14], [-5.88, 6.25, 31.91], [-5.86, 1.93, 30.59], [-4.13, 5.06, 39.32], [-5.87, 3.98, 38.03], [-4.13, 2.9, 36.65], [-5.92, 4.09, 33.26], [-4.12, 3.01, 32.0], [-4.1, 5.13, 30.7], [-9.35, 1.78, 39.32], [-11.09, 0.7, 38.03], [-9.35, 6.18, 36.65], [-11.06, 0.81, 33.11], [-9.36, 6.29, 31.66], [-9.35, 1.94, 30.41], [-7.61, 5.06, 39.32], [-9.35, 3.98, 38.03], [-7.61, 2.9, 36.65], [-9.36, 4.13, 33.08], [-7.61, 3.05, 31.84], [-7.54, 5.21, 30.4], [-12.83, 1.78, 39.32], [-0.65, 0.7, 38.03], [-12.83, 6.18, 36.65], [-0.62, 0.79, 33.29], [-12.84, 6.25, 31.86], [-12.85, 1.94, 30.56], [-11.09, 5.06, 39.32], [-12.84, 3.98, 38.03], [-11.09, 2.9, 36.65], [-12.79, 4.1, 33.23], [-11.1, 3.04, 31.83], [-11.16, 5.22, 30.37], [-0.65, 5.06, 39.32], [-2.39, 3.98, 38.03], [-0.64, 2.9, 36.65], [-2.39, 4.06, 33.36], [-0.67, 3.02, 31.98], [-0.71, 5.13, 30.66]], "relaxed_positions_A": [[-6.96, 3.27, 6.86], [-9.28, 4.96, 7.06], [-6.96, 6.56, 6.76], [-9.28, 0.02, 9.19], [-6.97, 1.68, 9.17], [-9.29, 3.27, 9.19], [-6.96, 3.28, 11.5], [-9.28, 4.92, 11.5], [-6.96, 0.0, 11.5], [-9.28, 6.57, 13.82], [-6.96, 1.64, 13.82], [-9.28, 3.28, 13.82], [-6.96, 3.28, 16.15], [-9.28, 4.92, 16.15], [-6.96, 0.0, 16.15], [-9.28, 0.0, 18.47], [-6.96, 1.64, 18.47], [-9.28, 3.28, 18.47], [-6.96, 3.28, 20.79], [-9.28, 4.92, 20.79], [-6.96, 6.57, 20.79], [-9.28, 0.0, 23.11], [-6.96, 1.64, 23.11], [-9.28, 3.28, 23.11], [-6.95, 3.2, 25.55], [-9.28, 4.84, 25.35], [-6.97, 6.52, 25.32], [-9.3, 0.25, 27.45], [-7.1, 1.74, 28.18], [-9.29, 3.64, 27.88], [-2.32, 3.27, 6.86], [-4.64, 4.96, 7.06], [-2.32, 6.56, 6.76], [-4.64, 0.02, 9.19], [-2.32, 1.68, 9.17], [-4.64, 3.27, 9.19], [-2.32, 3.28, 11.5], [-4.64, 4.92, 11.5], [-2.32, 0.0, 11.5], [-4.64, 6.57, 13.82], [-2.32, 1.64, 13.82], [-4.64, 3.28, 13.82], [-2.32, 3.28, 16.15], [-4.64, 4.92, 16.15], [-2.32, 0.0, 16.15], [-4.64, 0.0, 18.47], [-2.32, 1.64, 18.47], [-4.64, 3.28, 18.47], [-2.32, 3.28, 20.79], [-4.64, 4.92, 20.79], [-2.32, 6.57, 20.79], [-4.64, 0.0, 23.11], [-2.32, 1.64, 23.11], [-4.64, 3.28, 23.11], [-2.32, 3.23, 25.52], [-4.64, 4.89, 25.4], [-2.32, -0.02, 25.42], [-4.77, 0.21, 27.54], [-2.3, 1.53, 27.86], [-4.64, 3.49, 27.95], [-11.6, 3.27, 6.86], [-13.93, 4.96, 7.06], [-11.61, 6.56, 6.76], [-13.93, 0.02, 9.19], [-11.61, 1.68, 9.17], [-0.0, 3.27, 9.19], [-11.61, 3.28, 11.5], [0.0, 4.92, 11.5], [-11.61, 0.0, 11.5], [0.0, 6.57, 13.82], [-11.61, 1.64, 13.82], [0.0, 3.28, 13.82], [-11.61, 3.28, 16.15], [0.0, 4.92, 16.15], [-11.61, 0.0, 16.15], [0.0, 0.0, 18.47], [-11.61, 1.64, 18.47], [0.0, 3.28, 18.47], [-11.61, 3.28, 20.79], [0.0, 4.92, 20.79], [-11.61, 6.57, 20.79], [0.0, 0.0, 23.11], [-11.61, 1.64, 23.11], [0.0, 3.28, 23.11], [-11.62, 3.19, 25.56], [-13.93, 4.88, 25.39], [-11.6, 6.51, 25.31], [-13.79, 0.21, 27.54], [-11.49, 1.76, 28.2], [-13.93, 3.5, 27.93], [-2.39, 1.8, 39.3], [-4.14, 0.72, 38.02], [-2.39, 6.19, 36.63], [-4.16, 0.84, 33.35], [-2.39, 6.32, 32.04], [-2.4, 1.92, 30.71], [-5.87, 1.8, 39.3], [-7.62, 0.72, 38.02], [-5.87, 6.19, 36.63], [-7.66, 0.81, 33.21], [-5.87, 6.28, 31.93], [-5.85, 1.93, 30.65], [-4.13, 5.08, 39.3], [-5.88, 4.0, 38.02], [-4.13, 2.91, 36.63], [-5.92, 4.12, 33.28], [-4.11, 3.06, 32.01], [-4.09, 5.19, 30.72], [-9.36, 1.8, 39.3], [-11.1, 0.72, 38.02], [-9.35, 6.19, 36.63], [-11.06, 0.81, 33.2], [-9.35, 6.27, 31.75], [-9.35, 1.92, 30.48], [-7.62, 5.08, 39.3], [-9.36, 4.0, 38.02], [-7.61, 2.91, 36.63], [-9.36, 4.12, 33.13], [-7.6, 3.01, 31.9], [-7.56, 5.23, 30.44], [-12.84, 1.8, 39.3], [-0.65, 0.72, 38.02], [-12.84, 6.19, 36.63], [-0.61, 0.84, 33.33], [-12.84, 6.28, 31.9], [-12.86, 1.93, 30.63], [-11.1, 5.08, 39.3], [-12.84, 4.0, 38.02], [-11.1, 2.91, 36.63], [-12.79, 4.12, 33.25], [-11.11, 3.01, 31.89], [-11.14, 5.23, 30.42], [-0.65, 5.08, 39.3], [-2.4, 4.0, 38.02], [-0.65, 2.91, 36.63], [-2.38, 4.12, 33.38], [-0.68, 3.06, 31.99], [-0.7, 5.2, 30.69]], "largest_force_eV_per_A": 0.027}, "notes_on_the_results": {"warnings": ["A negative barrier's size isn't reliable, since the edges were corrected after the charge had settled, and the k-mesh misses the band's extremum. It means that there is little or no barrier, and that the other is about the gap."]}, "run_times": ["structure search with the learned potential PET-MAD and D3 (138 atoms): 122 s on 16 vCPUs (AMD EPYC).", "r²SCAN+rVV10 potentials and edges of a bulk crystal in our DFT code (3 atoms): 6 s on 16 vCPUs (AMD EPYC).", "HSE06 band edges of a bulk crystal in our DFT code (3 atoms): 9 s on 16 vCPUs (AMD EPYC).", "r²SCAN+rVV10 relaxation of a slab in our DFT code, 2 runs (48 to 138 atoms): 267 to 6,334 s each on 16 vCPUs (Intel Xeon).", "r²SCAN+rVV10 single point of a slab in our DFT code, 2 runs (48 to 138 atoms): 149 to 2,819 s each on 16 vCPUs (Intel Xeon).", "r²SCAN+rVV10 relaxation of a slab in our DFT code (90 atoms): 197 s on 16 vCPUs (Intel Xeon).", "r²SCAN+rVV10 single point of a slab in our DFT code (90 atoms): 223 s on 16 vCPUs (Intel Xeon)."]}